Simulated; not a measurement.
{"material": "P-4m2 InGaP₂(001) [zincblende (100)] on P-3m1 TiS₂(0001)", "family": "junctions of semiconductors and insulators", "design": {"substrate": "TiS2", "film": "InGaP2", "fit": 1}, "method": "One abrupt interface between two stoichiometric slabs in vacuum, at 0 K, with the film strained to the substrate. Indices are on the axes of each space group's standard setting. Each crystal was relaxed beforehand in r²SCAN+rVV10 in VASP. The learned potential PET-MAD ranked its faces and endings, and with D3 chose the arrangement, and but for magnetic metals and some other magnets set the film's thinning and inner displacements and each slab's far face, which DFT holds as they are. r²SCAN+rVV10 in our DFT code (PAW, 480 eV, dipole correction) relaxed up to 6 Å on each side of the interface, and the same atoms of each slab alone, for up to three pairs of endings. The values are those of the pair with the highest work of separation less the cost of its two cuts, which is the potential's less what the bare slabs gain in DFT. Band edges are those of the unstrained bulk crystals in HSE06, plus any spin–orbit shift from r²SCAN in VASP, lined up by the atoms' potentials in each slab's middle, and followed to the interface along any field there.", "check_against_measurements": {"summary": "The valence offsets were compared with published measurements on 103 pairs, whatever face was measured, and the conduction offsets on 40, many of them derived from measured gaps. They were 0.91 and 0.93 eV off (root mean square). Half of the valence offsets were within 0.38 eV, but 19 missed by over 1 eV, and the worst by 3.9 eV. Sorted afterwards, those with a face that is said to be made neutral by a partly filled plane, or with a warning of a field, did no better than predicting no change, and those with a gap of over 6 eV were about 1.2 eV off. The work and the dipole are unchecked. About a fifth of the library was added after this comparison: most of its magnets, ordered alloys and semimetals, every crystal of over 24 atoms, and those with Pr, Nd or a noble gas.", "properties": {"valence offset": {"bar": "missed, with a mean error in a change of 0.92 eV, against a bar of 0.35 and 1.76 for predicting no change", "least_change_taken_as_resolved": "0.95 eV"}, "conduction offset": {"bar": "missed, with a mean error in a change of 0.70 eV, against a bar of 0.35 and 1.42 for predicting no change", "least_change_taken_as_resolved": "0.95 eV"}}}, "warnings": ["Under this face, InGaP₂'s ordered cell has planes with unlike shares of In and Ga, where a random alloy's are alike. So its bare levels and the values belong to this ordering and ending, and needn't be the alloy's.", "InGaP₂ is a small ordered cell, which stands for a crystal whose mixed atoms are usually disordered. Its gap and band edges may differ from a random one's by a few tenths of an eV.", "Nothing tests how far the two crystals would react in time, or whether this interface could be grown. Other faces, endings or oxygen contents can give very different values."], "caution": "Some of these results are doubtful; see the notes after them.", "substrate": {"formula": "TiS2", "space_group": "P-3m1", "lattice_lengths_A": [3.412, 3.412, 5.724], "face": "(0001)", "cells_in_the_ending": 1, "outer_planes_before_relaxing": "S, Ti at 1.4 Å, S at 2.8 Å", "on_the_relaxed_bare_face": "each element's outermost atom lies at a depth of 0.0 Å for S and 1.4 Å for Ti", "hse06_gap_eV": 0.61, "r2scan_rvv10_gap_without_spin_orbit_coupling_eV": 0.12, "spin_orbit_coupling_included": false, "bare_ionisation_energy_eV": 6.28, "bare_electron_affinity_eV": 5.67}, "film": {"formula": "InGaP2", "space_group": "P-4m2", "lattice_lengths_A": [3.985, 3.985, 5.709], "face": "(001)", "cells_in_the_ending": 2, "outer_planes_before_relaxing": "Ga, P₂ at 1.3 Å, In₂ at 2.9 Å", "on_the_relaxed_bare_face": "each element's outermost atom lies at a depth of 0.0 Å for Ga, 0.1 Å for P and 1.6 Å for In", "note": "The lattice lengths are the unstrained crystal's, and the bare levels the strained film's.", "hse06_gap_eV": 1.78, "r2scan_rvv10_gap_without_spin_orbit_coupling_eV": 1.39, "spin_orbit_coupling_included": true, "bare_ionisation_energy_eV": 5.47, "bare_electron_affinity_eV": 3.69}, "fit": "6 cells of InGaP₂(001) on 10 of TiS₂(0001), with [1-10] along [1-100], in 100.8 Å² and 216 atoms; the film is strained by +4.9% and +0.9% in the plane and −2.9% along its normal", "values": {"valence_offset_eV": 0.17, "conduction_offset_eV": 1.34, "work_of_separation_J_per_m2": 0.35, "shortest_distance_across_A": 2.45, "interface_dipole_eV": -0.64, "alignment": "staggered (type II), with the lower conduction edge in TiS₂ and the higher valence edge in InGaP₂"}, "standard_errors": {"work_of_separation_J_per_m2": 0.05, "valence_offset_eV": 0.2, "conduction_offset_eV": 0.2, "interface_dipole_eV": 0.3, "shortest_distance_across_A": 0.08}, "definitions": {"valence_offset_eV": "The film's valence edge less the substrate's.", "conduction_offset_eV": "The film's conduction edge less the substrate's.", "work_of_separation_J_per_m2": "The energy to part the interface into two relaxed slabs, with the film still strained.", "shortest_distance_across_A": "The shortest distance between an atom of the substrate and one of the film.", "interface_dipole_eV": "How far joining raises the film's levels against the substrate's, from where a common vacuum level puts them.", "standard_errors": "Rough allowances for tied endings, a field in a slab, charge in r²SCAN's bands or a semimetal's gap on the k-mesh. They aren't statistical, and leave out the method's own error."}, "search": ["the learned potential PET-MAD, with D3's dispersion, relaxed 32 placings of 2 pairs of endings, and has a work of separation of 0.50 J/m² for this one", "TiS₂ ends, before relaxing and in one cell of its face, in S, Ti at 1.4 Å, S at 2.8 Å", "InGaP₂(001) is made neutral by a partly filled outer plane, and ends, before relaxing and in 2 cells of its face, in Ga, P₂ at 1.3 Å, In₂ at 2.9 Å", "InGaP₂'s indices are on its ordered cell's axes, and its (001) is the (100) face of its parent zincblende"], "other_endings": ["in the same DFT with InGaP₂ ending in In, P₂ at 1.5 Å, Ga₂ at 2.9 Å, which ranks 0.00 J/m² behind: valence offset +0.15 eV, conduction offset +1.32 eV, dipole −1.08 eV and work of separation 0.45 J/m², with a bare ionisation energy of 5.05 eV for InGaP₂ and In–S nearest across (its joined cell's furthest atom, of In, moved 0.74 Å; less sure, for charge in r²SCAN's own bands)", "another pair of endings ties with the first, in this ranking or in the potential's alone, so its values could have come first"], "bonding": "shortest distance across 2.45 Å (Ga–S, the film's atom first); contacts within 1.17 times their covalent radii and 0.7 Å of both atoms' shortest: Ga–S 3.0 per nm² at 2.45–2.56 Å", "structure": {"cell_A": [[0.0, 5.91, 0.0], [-17.061, 0.0, 0.0], [0.0, 0.0, 56.0]], "symbols": "S Ti S S Ti S S Ti S S Ti S S Ti S S Ti S S Ti S S Ti S S Ti S S Ti S S Ti S S Ti S S Ti S S Ti S S Ti S S Ti S S Ti S S Ti S S Ti S S Ti S S Ti S S Ti S S Ti S S Ti S S Ti S S Ti S S Ti S S Ti S S Ti S S Ti S S Ti S S Ti S S Ti S S Ti S S Ti S S Ti S S Ti S S Ti S S Ti S S Ti S Ga P P In In P P Ga Ga P P In In P P Ga Ga P P In In P P Ga Ga P P In In P P Ga Ga P P In In P P Ga Ga P P In In P P Ga Ga P P In In P P Ga Ga P P In In P P Ga Ga P P In In P P Ga Ga P P In In P P Ga Ga P P In In P P Ga Ga P P In In P P Ga", "substrate_atoms": 120, "positions_from_the_learned_potential_A": [[-11.94, 0.98, 6.61], [-13.65, 5.9, 8.02], [-13.65, 1.97, 9.42], [-11.94, 0.98, 12.33], [-13.65, 0.0, 13.74], [-13.65, 1.97, 15.15], [-11.94, 0.98, 18.06], [-13.65, 0.0, 19.46], [-13.65, 1.97, 20.87], [-11.96, 1.01, 23.72], [-13.59, 0.01, 25.18], [-13.6, 1.96, 26.61], [-13.65, 3.93, 6.61], [-15.36, 2.94, 8.02], [-15.36, 4.92, 9.42], [-13.65, 3.94, 12.33], [-15.35, 2.96, 13.74], [-15.35, 4.93, 15.15], [-13.65, 3.94, 18.06], [-15.35, 2.96, 19.46], [-15.35, 4.93, 20.87], [-13.67, 3.94, 23.79], [-15.32, 2.89, 25.22], [-15.29, 4.88, 26.68], [-8.53, 0.98, 6.61], [-10.24, 5.9, 8.02], [-10.24, 1.97, 9.42], [-8.53, 0.98, 12.33], [-10.24, 0.0, 13.74], [-10.24, 1.97, 15.15], [-8.53, 0.98, 18.06], [-10.24, 0.0, 19.46], [-10.24, 1.97, 20.87], [-8.52, 0.97, 23.73], [-10.27, 0.05, 25.1], [-10.23, 1.98, 26.55], [-10.24, 3.93, 6.61], [-11.95, 2.94, 8.02], [-11.94, 4.92, 9.42], [-10.24, 3.94, 12.33], [-11.94, 2.96, 13.74], [-11.94, 4.93, 15.15], [-10.24, 3.94, 18.06], [-11.94, 2.96, 19.46], [-11.94, 4.93, 20.87], [-10.22, 3.96, 23.75], [-11.91, 2.99, 25.14], [-11.9, 4.94, 26.57], [-5.12, 0.98, 6.61], [-6.83, 5.9, 8.02], [-6.83, 1.97, 9.42], [-5.12, 0.98, 12.33], [-6.82, 0.0, 13.74], [-6.82, 1.97, 15.15], [-5.12, 0.98, 18.06], [-6.82, 0.0, 19.46], [-6.82, 1.97, 20.87], [-5.11, 1.03, 23.72], [-6.76, 0.03, 25.14], [-6.81, 1.98, 26.56], [-6.83, 3.93, 6.61], [-8.54, 2.94, 8.02], [-8.53, 4.92, 9.42], [-6.82, 3.94, 12.33], [-8.53, 2.96, 13.74], [-8.53, 4.93, 15.15], [-6.82, 3.94, 18.06], [-8.53, 2.96, 19.46], [-8.53, 4.93, 20.87], [-6.83, 3.96, 23.75], [-8.51, 2.88, 25.14], [-8.53, 4.93, 26.55], [-1.71, 0.98, 6.61], [-3.42, 5.9, 8.02], [-3.41, 1.97, 9.42], [-1.71, 0.98, 12.33], [-3.41, 0.0, 13.74], [-3.41, 1.97, 15.15], [-1.71, 0.98, 18.06], [-3.41, 0.0, 19.46], [-3.41, 1.97, 20.87], [-1.66, 1.0, 23.8], [-3.45, 0.07, 25.12], [-3.44, 2.0, 26.58], [-3.41, 3.93, 6.61], [-5.12, 2.94, 8.02], [-5.12, 4.92, 9.42], [-3.41, 3.94, 12.33], [-5.12, 2.96, 13.74], [-5.12, 4.93, 15.15], [-3.41, 3.94, 18.06], [-5.12, 2.96, 19.46], [-5.12, 4.93, 20.87], [-3.37, 3.97, 23.77], [-5.11, 3.0, 25.14], [-5.12, 4.95, 26.57], [-15.36, 0.98, 6.61], [-0.0, 5.9, 8.02], [-0.0, 1.97, 9.42], [-15.35, 0.98, 12.33], [0.0, 0.0, 13.74], [-0.0, 1.97, 15.15], [-15.35, 0.98, 18.06], [0.0, 0.0, 19.46], [-0.0, 1.97, 20.87], [-15.36, 0.96, 23.82], [-17.04, 0.07, 25.28], [-17.06, 1.99, 26.65], [-0.0, 3.93, 6.61], [-1.71, 2.94, 8.02], [-1.71, 4.92, 9.42], [-17.06, 3.94, 12.33], [-1.71, 2.96, 13.74], [-1.71, 4.93, 15.15], [-17.06, 3.94, 18.06], [-1.71, 2.96, 19.46], [-1.71, 4.93, 20.87], [-17.04, 3.98, 23.88], [-1.7, 2.94, 25.19], [-1.78, 4.99, 26.65], [-5.58, 2.11, 49.39], [-9.74, 3.68, 49.33], [-7.11, 0.55, 49.33], [-11.27, 5.07, 47.75], [-8.43, 2.11, 47.72], [-7.0, 3.6, 46.22], [-9.85, 0.62, 46.22], [-5.58, 2.11, 44.96], [-8.42, 5.06, 44.96], [-9.85, 3.59, 43.69], [-7.0, 0.63, 43.69], [-11.27, 5.07, 42.19], [-8.43, 2.11, 42.19], [-7.0, 3.58, 40.69], [-9.85, 0.63, 40.69], [-5.58, 2.11, 39.42], [-8.42, 5.06, 39.42], [-9.85, 3.59, 38.15], [-7.0, 0.63, 38.15], [-11.27, 5.07, 36.64], [-8.43, 2.11, 36.64], [-7.0, 3.58, 35.14], [-9.85, 0.63, 35.14], [-5.58, 2.11, 33.87], [-8.42, 5.06, 33.87], [-9.87, 3.59, 32.6], [-6.99, 0.64, 32.61], [-11.32, 5.06, 31.06], [-8.42, 2.11, 31.07], [-6.9, 3.51, 29.55], [-9.94, 0.71, 29.56], [-8.44, 5.05, 28.95], [-16.95, 2.11, 49.39], [-4.05, 3.68, 49.33], [-1.43, 0.55, 49.33], [-5.58, 5.07, 47.75], [-2.74, 2.11, 47.72], [-1.31, 3.6, 46.22], [-4.16, 0.62, 46.22], [-16.95, 2.11, 44.96], [-2.74, 5.06, 44.96], [-4.16, 3.59, 43.69], [-1.32, 0.63, 43.69], [-5.58, 5.07, 42.19], [-2.74, 2.11, 42.19], [-1.32, 3.58, 40.69], [-4.16, 0.63, 40.69], [-16.95, 2.11, 39.42], [-2.74, 5.06, 39.42], [-4.16, 3.59, 38.15], [-1.32, 0.63, 38.15], [-5.58, 5.07, 36.64], [-2.74, 2.11, 36.64], [-1.32, 3.58, 35.14], [-4.16, 0.63, 35.14], [-16.95, 2.11, 33.87], [-2.74, 5.06, 33.87], [-4.16, 3.57, 32.62], [-1.33, 0.64, 32.66], [-5.55, 5.06, 31.07], [-2.74, 2.08, 31.09], [-1.11, 3.42, 29.65], [-4.15, 0.63, 29.5], [-2.54, 5.02, 29.0], [-11.27, 2.11, 49.39], [-15.42, 3.68, 49.33], [-12.8, 0.55, 49.33], [-16.96, 5.07, 47.75], [-14.12, 2.11, 47.72], [-12.69, 3.6, 46.22], [-15.53, 0.62, 46.22], [-11.27, 2.11, 44.96], [-14.11, 5.06, 44.96], [-15.54, 3.59, 43.69], [-12.69, 0.63, 43.69], [-16.96, 5.07, 42.19], [-14.11, 2.11, 42.19], [-12.69, 3.58, 40.69], [-15.53, 0.63, 40.69], [-11.27, 2.11, 39.42], [-14.11, 5.06, 39.42], [-15.54, 3.59, 38.15], [-12.69, 0.63, 38.15], [-16.96, 5.07, 36.64], [-14.11, 2.11, 36.64], [-12.69, 3.58, 35.14], [-15.53, 0.63, 35.14], [-11.27, 2.11, 33.87], [-14.11, 5.06, 33.87], [-15.53, 3.58, 32.65], [-12.69, 0.65, 32.61], [-16.96, 5.07, 31.17], [-14.13, 2.13, 31.08], [-12.72, 3.57, 29.5], [-15.73, 0.8, 29.63], [-14.35, 5.07, 28.97]], "relaxed_positions_A": [[-11.94, 0.98, 6.61], [-13.65, 5.9, 8.02], [-13.65, 1.97, 9.42], [-11.94, 0.98, 12.33], [-13.65, 0.0, 13.74], [-13.65, 1.97, 15.15], [-11.94, 0.98, 18.06], [-13.65, 0.0, 19.46], [-13.65, 1.97, 20.87], [-11.96, 0.99, 23.74], [-13.6, 0.0, 25.19], [-13.6, 1.97, 26.61], [-13.65, 3.93, 6.61], [-15.36, 2.94, 8.02], [-15.36, 4.92, 9.42], [-13.65, 3.94, 12.33], [-15.35, 2.96, 13.74], [-15.35, 4.93, 15.15], [-13.65, 3.94, 18.06], [-15.35, 2.96, 19.46], [-15.35, 4.93, 20.87], [-13.66, 3.94, 23.79], [-15.33, 2.91, 25.23], [-15.29, 4.9, 26.68], [-8.53, 0.98, 6.61], [-10.24, 5.9, 8.02], [-10.24, 1.97, 9.42], [-8.53, 0.98, 12.33], [-10.24, 0.0, 13.74], [-10.24, 1.97, 15.15], [-8.53, 0.98, 18.06], [-10.24, 0.0, 19.46], [-10.24, 1.97, 20.87], [-8.52, 0.97, 23.73], [-10.27, 0.03, 25.11], [-10.22, 1.97, 26.54], [-10.24, 3.93, 6.61], [-11.95, 2.94, 8.02], [-11.94, 4.92, 9.42], [-10.24, 3.94, 12.33], [-11.94, 2.96, 13.74], [-11.94, 4.93, 15.15], [-10.24, 3.94, 18.06], [-11.94, 2.96, 19.46], [-11.94, 4.93, 20.87], [-10.22, 3.95, 23.75], [-11.92, 2.97, 25.15], [-11.89, 4.93, 26.57], [-5.12, 0.98, 6.61], [-6.83, 5.9, 8.02], [-6.83, 1.97, 9.42], [-5.12, 0.98, 12.33], [-6.82, 0.0, 13.74], [-6.82, 1.97, 15.15], [-5.12, 0.98, 18.06], [-6.82, 0.0, 19.46], [-6.82, 1.97, 20.87], [-5.11, 1.01, 23.73], [-6.78, 0.04, 25.14], [-6.82, 1.98, 26.56], [-6.83, 3.93, 6.61], [-8.54, 2.94, 8.02], [-8.53, 4.92, 9.42], [-6.82, 3.94, 12.33], [-8.53, 2.96, 13.74], [-8.53, 4.93, 15.15], [-6.82, 3.94, 18.06], [-8.53, 2.96, 19.46], [-8.53, 4.93, 20.87], [-6.82, 3.96, 23.76], [-8.52, 2.9, 25.13], [-8.53, 4.93, 26.56], [-1.71, 0.98, 6.61], [-3.42, 5.9, 8.02], [-3.41, 1.97, 9.42], [-1.71, 0.98, 12.33], [-3.41, 0.0, 13.74], [-3.41, 1.97, 15.15], [-1.71, 0.98, 18.06], [-3.41, 0.0, 19.46], [-3.41, 1.97, 20.87], [-1.67, 1.0, 23.8], [-3.45, 0.05, 25.13], [-3.43, 1.99, 26.58], [-3.41, 3.93, 6.61], [-5.12, 2.94, 8.02], [-5.12, 4.92, 9.42], [-3.41, 3.94, 12.33], [-5.12, 2.96, 13.74], [-5.12, 4.93, 15.15], [-3.41, 3.94, 18.06], [-5.12, 2.96, 19.46], [-5.12, 4.93, 20.87], [-3.38, 3.96, 23.77], [-5.12, 2.99, 25.16], [-5.12, 4.95, 26.58], [-15.36, 0.98, 6.61], [-0.0, 5.9, 8.02], [-0.0, 1.97, 9.42], [-15.35, 0.98, 12.33], [0.0, 0.0, 13.74], [0.0, 1.97, 15.15], [-15.35, 0.98, 18.06], [0.0, 0.0, 19.46], [0.0, 1.97, 20.87], [-15.35, 0.97, 23.83], [-17.05, 0.06, 25.25], [-17.06, 1.99, 26.64], [-0.0, 3.93, 6.61], [-1.71, 2.94, 8.02], [-1.71, 4.92, 9.42], [-17.06, 3.94, 12.33], [-1.71, 2.96, 13.74], [-1.71, 4.93, 15.15], [-17.06, 3.94, 18.06], [-1.71, 2.96, 19.46], [-1.71, 4.93, 20.87], [-17.04, 3.98, 23.87], [-1.71, 2.95, 25.2], [-1.77, 4.98, 26.64], [-5.58, 2.11, 49.4], [-9.74, 3.68, 49.33], [-7.12, 0.55, 49.33], [-11.27, 5.07, 47.75], [-8.43, 2.12, 47.72], [-7.01, 3.6, 46.22], [-9.85, 0.62, 46.22], [-5.58, 2.11, 44.96], [-8.43, 5.06, 44.96], [-9.85, 3.59, 43.69], [-7.01, 0.64, 43.69], [-11.27, 5.07, 42.19], [-8.43, 2.11, 42.19], [-7.01, 3.59, 40.69], [-9.85, 0.63, 40.69], [-5.58, 2.11, 39.42], [-8.43, 5.06, 39.42], [-9.85, 3.59, 38.15], [-7.01, 0.64, 38.15], [-11.27, 5.07, 36.65], [-8.43, 2.11, 36.65], [-7.01, 3.59, 35.14], [-9.85, 0.63, 35.14], [-5.58, 2.11, 33.87], [-8.43, 5.06, 33.87], [-9.87, 3.59, 32.59], [-6.99, 0.63, 32.6], [-11.31, 5.06, 31.06], [-8.42, 2.11, 31.08], [-6.89, 3.5, 29.54], [-9.95, 0.72, 29.54], [-8.43, 5.05, 29.0], [-16.96, 2.11, 49.4], [-4.05, 3.68, 49.33], [-1.43, 0.55, 49.33], [-5.59, 5.07, 47.75], [-2.75, 2.12, 47.72], [-1.32, 3.6, 46.22], [-4.16, 0.62, 46.22], [-16.96, 2.11, 44.96], [-2.74, 5.06, 44.96], [-4.16, 3.59, 43.69], [-1.32, 0.64, 43.69], [-5.59, 5.07, 42.19], [-2.74, 2.11, 42.19], [-1.32, 3.59, 40.69], [-4.16, 0.63, 40.69], [-16.96, 2.11, 39.42], [-2.74, 5.06, 39.42], [-4.16, 3.59, 38.15], [-1.32, 0.64, 38.15], [-5.59, 5.07, 36.65], [-2.74, 2.11, 36.65], [-1.32, 3.59, 35.14], [-4.16, 0.63, 35.14], [-16.96, 2.11, 33.87], [-2.74, 5.06, 33.87], [-4.16, 3.57, 32.61], [-1.33, 0.64, 32.65], [-5.55, 5.07, 31.07], [-2.74, 2.08, 31.09], [-1.11, 3.41, 29.63], [-4.15, 0.64, 29.49], [-2.55, 5.02, 29.05], [-11.27, 2.11, 49.4], [-15.43, 3.68, 49.33], [-12.8, 0.55, 49.33], [-16.96, 5.07, 47.75], [-14.12, 2.12, 47.72], [-12.69, 3.6, 46.22], [-15.54, 0.62, 46.22], [-11.27, 2.11, 44.96], [-14.11, 5.06, 44.96], [-15.54, 3.59, 43.69], [-12.69, 0.64, 43.69], [-16.96, 5.07, 42.19], [-14.12, 2.11, 42.19], [-12.69, 3.59, 40.69], [-15.54, 0.63, 40.69], [-11.27, 2.11, 39.42], [-14.11, 5.06, 39.42], [-15.54, 3.59, 38.15], [-12.69, 0.64, 38.15], [-16.96, 5.07, 36.65], [-14.12, 2.11, 36.65], [-12.69, 3.59, 35.14], [-15.54, 0.63, 35.14], [-11.27, 2.11, 33.87], [-14.11, 5.06, 33.87], [-15.53, 3.58, 32.64], [-12.7, 0.65, 32.61], [-16.96, 5.07, 31.16], [-14.13, 2.12, 31.09], [-12.72, 3.57, 29.49], [-15.74, 0.81, 29.61], [-14.34, 5.07, 29.04]], "largest_force_eV_per_A": 0.071}, "notes_on_the_results": {"warnings": ["InGaP₂'s bare levels, and so the dipole, are those of its partly filled plane, and may be far from a real surface's. So may the line-up, where the crystals hardly bond.", "In r²SCAN's narrower gaps the two crystals' bands overlap, so charge that passes between them may make the offsets too small."]}, "run_times": ["structure search with the learned potential PET-MAD and D3 (216 atoms): 354 s on 16 vCPUs (Intel Xeon).", "r²SCAN+rVV10 potentials and edges of a bulk crystal in our DFT code, 2 runs (3 to 4 atoms): 5 to 9 s each on 16 vCPUs (AMD EPYC, Intel Xeon).", "HSE06 band edges of a bulk crystal in our DFT code, 2 runs (3 to 4 atoms): 8 to 12 s each on 16 vCPUs (AMD EPYC, Intel Xeon).", "r²SCAN+rVV10 relaxation of a slab in our DFT code, 5 runs (96 to 216 atoms): 47 to 870 s each on 16 vCPUs (AMD EPYC, Intel Xeon).", "r²SCAN+rVV10 single point of a slab in our DFT code, 5 runs (96 to 216 atoms): 39 to 579 s each on 16 vCPUs (AMD EPYC, Intel Xeon)."]}